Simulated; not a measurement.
{"capacitor": "A film of polar (Pca2₁) Hf₀.₅Zr₀.₅O₂ (111), 6 cation planes thick, at the polar bulk's lattice, between Pt(111) electrodes, polarised upwards, with one O vacancy just above cation plane 5 (by its place in the cubic fluorite), on a site that is fourfold in the bulk", "model": "It's a periodic stack at 0 K, which starts as one domain with abrupt, coherent interfaces, though the search may move their outermost anions. One slab of the electrode joins the film's top to the next image's bottom, which shorts the capacitor. The cell's area is 45.3 Å², each plane has 4 of the film's cations, and the electrodes are strained onto it. The alloy is one ordered arrangement, with the same composition in every layer, so its gap can differ from a random alloy's. Unless a change is named, the film starts stoichiometric, with each face ending in a whole plane of O, one for each outermost cation. Its polar axis is at about 55° to its normal. Polarisation is counted from the cubic fluorite's, with every O kept between its two planes of cations.", "method": "Plane-wave PAW DFT in VASP 6.6.1 at 520 eV, with 4 irreducible k-points, Gaussian smearing of 0.15 eV and no spin. For each face the learned potential PET-MAD proposed structures, from a basin-hopping search of the registry and the outermost atoms' places, at one orientation of the electrode. Where it found several low ones, they were ranked by three DFT steps each, in a film of 4 cation planes whose middle was held as in the bulk. The whole stack's atoms and its third cell vector were then relaxed in r²SCAN+rVV10, with PET-MAD proposing the steps. Every other method is a single point on that structure. In that relaxed stack PET-MAD tried 2 anions to take. After three DFT steps its best starts had 0.00 eV, 0.16 eV and 0.14 eV (from the unrelaxed site) over the one that was relaxed in r²SCAN+rVV10, as a neutral cell. The defect repeats every 45 Å² (2.2×10¹⁴ cm⁻²), with its nearest image 7.1 Å away. A defect can trade electrons with the electrodes, and a charged one is then a sheet of charge, which can cost more than a dilute one would. The O goes to O₂ at 0 K, with no zero-point energy or correction of the molecule's binding. Where atoms took each other's sites, the defect is given where it ended. The emptied site is carried with the cation planes beside it. The bands' shifts are those of the electrostatic potential at the cations. A barrier is the distance from the Fermi level to the film's band edge, extrapolated to its outermost cations along the straight line of the electrostatic potential at its middle's atoms, whose slope is the field. In a polar (001) fluorite that line is fitted with a tail from each face, which falls to 31% a plane, so its field is the one that the middle would have without the faces' distortions. r²SCAN+rVV10's edges are those of a crystal that repeats the film's middle, on a Γ-centred mesh and without spin–orbit coupling. A layer's offset is null where it lacks a fifth or more of the bulk's anions.", "known_errors": "These energies have no measured values to be checked against. Faces of nearly the same energy can have very different barriers, and the search can miss a lower one. Between HfO₂, Hf₀.₅Zr₀.₅O₂ and ZrO₂ on one electrode, beyond the usual shift between those films, 30% of the barriers differed by over 0.25 eV (14% of their mean), and the worst by 2.5 eV, which can reverse the change on switching. So such a difference may come from the face that was found, and not from the film or electrode.", "numerical_checks": "The relaxation took 6 DFT points, and left a largest force of 0.017 eV/Å. A single point with spin ended with no moment over 0.05 µB.", "doubts": ["Some of these results are doubtful; see the notes after them."], "the_film's_bulk": {"lattice": "stress-free", "atoms_in_its_cell": 12, "that_cell's_r²SCAN+rVV10_edges_A": [5.245, 5.035, 5.057], "angles_deg": [90.0, 90.0, 90.0], "gaps_eV": {"r²SCAN+rVV10": 4.59, "PBEsol": 4.03, "LDA": 3.97, "RPBE": 4.14, "TASK": 5.33, "HSE06": 5.75}, "the_polar_phase's_r²SCAN+rVV10_polarisation_across_the_film_uC_per_cm2": 31.9, "its_PBEsol_optical_permittivity": 5.31}, "the_electrodes": {"crystal": "fcc Pt", "face": "Pt(111)", "r²SCAN+rVV10_bulk_a_b_c_A": [3.935, 3.935, 3.935], "principal_strains_to_fit_the_film_percent": [-0.5, -3.1], "atomic_planes": 5, "atoms_in_its_first_plane": {"Pt": 7}}, "energy_to_make_it_eV": {"r²SCAN+rVV10": 5.62, "PBEsol": 5.12, "LDA": 5.61, "RPBE": 4.53, "the_methods_agree_in_sign": "yes", "PBEsol_on_a_finer_k-mesh": 5.11}, "without_the_defect": {"outcome": "It stays polar, with 100% of the bulk's polarisation across its middle.", "r²SCAN+rVV10_barriers_at_the_bottom_and_top_eV": {"for_electrons": [2.4, 2.41], "for_holes": [2.19, 2.18]}, "r²SCAN+rVV10_upward_field_MV_per_cm": 0.1}, "r²SCAN+rVV10_surroundings": {"the_emptied_site": {"height_above_the_bottom_cation_plane_A": 12.44, "its_nearest_atoms_before_A": "Zr 2.16; Hf 2.18; Zr 2.18; Hf 2.20; O 2.50; O 2.50; O 2.54; O 2.66", "and_after_A": "O 2.04; Zr 2.23; O 2.25; Zr 2.29; O 2.29; Hf 2.32; O 2.34; Hf 2.49"}, "electrons_that_the_electrode's_own_atoms_gain_at_the_bottom_and_top_by_Bader": [0.19, 0.58], "cation_planes_from_the_bottom": {"height_A": [0.0, 2.95, 5.9, 8.86, 11.82, 14.85], "cations'_offset_above_their_layer's_anions_A": [0.07, 0.12, 0.12, 0.12, 0.13, 0.44], "that_offset_in_the_bulk_A": [0.17, 0.17, 0.17, 0.17, 0.17, 0.17], "states_at_the_Fermi_level_per_eV_and_cation": [0.033, 0.0021, 0.00014, 0.00039, 0.0052, 0.065], "cations'_mean_Bader_charge_e": [2.62, 2.67, 2.67, 2.67, 2.63, 2.52], "that_offset_without_the_defect_A": [0.13, 0.17, 0.17, 0.17, 0.17, 0.23], "the_defect's_shift_of_the_bands_against_the_Fermi_level_eV": [-0.25, -0.44, -0.68, -0.94, -0.85, -0.44]}}, "r²SCAN+rVV10_structure": {"formula": "O47Hf12Zr12Pt35", "cell_A": [[-3.486, 6.227, 0.0], [-7.27, 0.0, 0.0], [-1.919, -2.544, 30.09]], "only_these_atoms_are_printed": "those within 4.5 Å of the defect", "the_emptied_site_x_y_z_A": [-7.06, 3.98, 12.44], "atoms_x_y_z_A": "O -5.51 5.04 8.76; Zr -7.33 5.94 8.83; Zr -5.22 2.90 8.92; Hf -1.72 3.00 9.02; O -9.09 5.11 9.73; O -7.05 2.82 9.90; O -0.60 0.16 10.62; O -4.74 3.45 10.96; O -6.91 5.79 11.11; O -1.87 3.03 11.22; O -5.52 0.96 11.64; Zr -7.38 1.83 11.73; Hf -3.57 1.79 11.73; Zr -8.87 5.14 11.85; Hf -5.13 5.17 11.96; O -1.80 1.00 12.71; O -3.29 4.86 12.75; O -4.15 2.41 13.49; O -6.90 2.36 13.67; O -8.08 5.59 13.72; O -5.55 4.96 13.95; O -9.07 3.26 14.58; Hf -5.32 1.13 14.76; Zr -3.68 4.15 14.81; Zr -1.50 1.19 14.89; Hf -7.18 4.10 14.93; O -3.40 0.96 15.47; O -5.36 3.07 15.57"}, "notes_on_the_results": {"doubts": ["In this stack, the bottom electrode's planes 1 and 2, counted from the film, slid over the next by up to 0.8 Å, out of its crystal's stacking.", "In this stack, the top electrode's planes 1 and 2, counted from the film, slid over the next by up to 0.7 Å, out of its crystal's stacking.", "In the capacitor that it's compared with, the bottom electrode's planes 1 and 2, counted from the film, slid over the next by up to 0.7 Å, out of its crystal's stacking.", "In the capacitor that it's compared with, the top electrode's planes 1 and 2, counted from the film, slid over the next by up to 0.7 Å, out of its crystal's stacking."]}, "run_times": ["r²SCAN+rVV10 relaxation of the film's bulk crystal in VASP (12 atoms): 830 s on 32 vCPUs (AMD EPYC).", "r²SCAN+rVV10, PBEsol, LDA, RPBE, TASK band edges of the film's bulk crystal in VASP (12 atoms): 117 s on 32 vCPUs (AMD EPYC).", "HSE06 band edges of the film's bulk crystal in VASP (12 atoms): 3,415 s on 32 vCPUs (AMD EPYC).", "r²SCAN+rVV10 Berry phases and PBEsol optical permittivity of the film's bulk crystal in VASP (12 atoms): 938 s on 32 vCPUs (AMD EPYC).", "r²SCAN+rVV10 relaxation of an electrode's bulk crystal in VASP (4 atoms): 309 s on 16 vCPUs (AMD EPYC).", "r²SCAN+rVV10 relaxation and single points of a molecule in VASP (2 atoms): 313 s on 16 vCPUs (AMD EPYC).", "search for an interface's structure with the learned potential PET-MAD, 2 runs (71 atoms): 346 to 408 s each on 32 vCPUs (AMD EPYC, Intel Xeon).", "first relaxation of a capacitor with the learned potential PET-MAD, 4 runs (83 to 107 atoms): 16 to 18 s each on 8 vCPUs (AMD EPYC).", "r²SCAN+rVV10 relaxation of a capacitor in VASP, with steps from PET-MAD, 9 runs (83 to 107 atoms): 1,013 to 4,377 s each on 32 vCPUs (AMD EPYC, Intel Xeon).", "search for a defect's site with the learned potential PET-MAD (107 atoms): 123 s on 32 vCPUs (AMD EPYC).", "r²SCAN+rVV10 single point of a capacitor in VASP, with Bader charges by critic2, 2 runs (106 to 107 atoms): 837 to 987 s each on 32 vCPUs (AMD EPYC).", "PBEsol, LDA, RPBE single points of a capacitor in VASP, 2 runs (106 to 107 atoms): 1,008 to 1,374 s each on 32 vCPUs (AMD EPYC).", "PBEsol single point of a capacitor in VASP, 2 runs (106 to 107 atoms): 971 to 1,049 s each on 32 vCPUs (AMD EPYC, Intel Xeon).", "r²SCAN+rVV10 single point of a capacitor with spin in VASP, 2 runs (106 to 107 atoms): 2,291 to 3,474 s each on 32 vCPUs (AMD EPYC).", "TASK single point of a capacitor in VASP (107 atoms): 1,055 s on 32 vCPUs (AMD EPYC).", "r²SCAN+rVV10 band edges and Berry phase of a crystal that repeats the film's middle in VASP (12 atoms): 81 s on 32 vCPUs (AMD EPYC)."]}